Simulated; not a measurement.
{"series": "In clusters on 4H-SiC(0001), with one H on each top Si atom", "what_changes": "the number of atoms", "about": "These values are gathered from the members' own records, and the series may have further members that aren't given here. A pair of members is compared in the methods that have both. The methods disagree on it if two put it in opposite orders, each by more than any stated margin, and it's otherwise too close to tell if one is within that margin. Signs are counted likewise. A percentage is null where the mean size is within the margin. Agreement between methods doesn't show that they're right.", "quantities": [{"quantity": "binding of the last atom, against a lone adatom, in eV", "methods_and_checks": ["Slab DFT in our DFT code, on the lowest flat and heaped clusters that a search with learned potentials and DFT found. Each semilocal method relaxed those, and any hybrid's or VASP's values are single points. A positive binding is a gain. One that breaks or much stretches a bond of the slab counts as reacted, and is used only where no other was found, or where most clusters react. A cluster is heaped if an atom sits on top of others, or stands over 1.2 Å above one and clearly further from the slab, so an upright one counts. Any other is called flat, and can be tilted, puckered or even three-dimensional. Either may be a saddle. This method missed our own marks against measurements. In r²SCAN+rVV10, dimers' binding on metals had a median error of 47% (0.09 eV; always guessing the measured median gives 34%), too strong in 6 of 14, with the right sign in 10 of 11 changes over 0.1 eV. Lone atoms' binding, nearly all on metals, had a median error of 26% (0.53 eV; always guessing the measured median gives 15%), too strong in 21 of 26, with the right sign in 48 of 62 changes over 0.1 eV. Whether the flat cluster of six is the lower gave the observed wetting in 50 of 59 pairs, and wrongly said 'wets' in 9 and 'does not wet' in 0, while guessing that metals alone are wetted gets 50. No nitride, silica or passivated face was among these. The search can miss a form's lowest cluster, and the slab, its mesh or a sheet's cell can be too small. A search of twice the effort from another seed, on 25 random pairs whose surface mostly stays intact, ended over 0.1 eV lower for 8 of 129 structures and as much higher for 1 (by at most 1.2 eV, or 11% of that one's binding against free atoms). It found 6 forms that the first hadn't, and missed 3. With a denser mesh (and a metal one layer thicker) or a wider sheet, the binding per atom of 12 clusters of four against free atoms moved by at most 0.09 eV (2%). Heaped less flat moved by at most 0.11 eV (10% of its mean size), but for one case whose new search missed the lowest heap, by 2.0 eV."], "members": [{"member": "2 atoms", "r²SCAN+rVV10": 1.23, "PBEsol": 0.98, "rev-vdW-DF2": 1.02, "HSE06+D3(BJ)": 1.14}, {"member": "3 atoms", "r²SCAN+rVV10": 1.26, "PBEsol": 1.13, "rev-vdW-DF2": 1.09}, {"member": "4 atoms", "note": "Its own record lists doubts.", "r²SCAN+rVV10": 1.98, "PBEsol": 2.08, "rev-vdW-DF2": 1.88}], "agreement": {"margin": 0.05, "all methods": {"on_each_member's_sign": {"agree": 3, "disagree": 0}, "on_each_pair's_order": {"agree": 2, "disagree": 0, "too_close_to_tell": 1}}, "PBEsol against r²SCAN+rVV10": {"on_each_member's_sign": {"agree": 3, "disagree": 0}, "on_each_pair's_order": {"agree": 2, "disagree": 0, "too_close_to_tell": 1}, "mean_difference": -0.0933, "mean_absolute_difference_as_percent_of_the_mean_size": 10.7, "mean_absolute_difference_in_changes_between_members_as_percent_of_their_mean_size": 46.7}, "rev-vdW-DF2 against r²SCAN+rVV10": {"on_each_member's_sign": {"agree": 3, "disagree": 0}, "on_each_pair's_order": {"agree": 2, "disagree": 0, "too_close_to_tell": 1}, "mean_difference": -0.16, "mean_absolute_difference_as_percent_of_the_mean_size": 10.7, "mean_absolute_difference_in_changes_between_members_as_percent_of_their_mean_size": 14.7}}}, {"quantity": "heaped less flat, for the whole cluster (positive if flat is lower), in eV", "methods_and_checks": ["Slab DFT in our DFT code, on the lowest flat and heaped clusters that a search with learned potentials and DFT found. Each semilocal method relaxed those, and any hybrid's or VASP's values are single points. A positive binding is a gain. One that breaks or much stretches a bond of the slab counts as reacted, and is used only where no other was found, or where most clusters react. A cluster is heaped if an atom sits on top of others, or stands over 1.2 Å above one and clearly further from the slab, so an upright one counts. Any other is called flat, and can be tilted, puckered or even three-dimensional. Either may be a saddle. This method missed our own marks against measurements. In r²SCAN+rVV10, dimers' binding on metals had a median error of 47% (0.09 eV; always guessing the measured median gives 34%), too strong in 6 of 14, with the right sign in 10 of 11 changes over 0.1 eV. Lone atoms' binding, nearly all on metals, had a median error of 26% (0.53 eV; always guessing the measured median gives 15%), too strong in 21 of 26, with the right sign in 48 of 62 changes over 0.1 eV. Whether the flat cluster of six is the lower gave the observed wetting in 50 of 59 pairs, and wrongly said 'wets' in 9 and 'does not wet' in 0, while guessing that metals alone are wetted gets 50. No nitride, silica or passivated face was among these. The search can miss a form's lowest cluster, and the slab, its mesh or a sheet's cell can be too small. A search of twice the effort from another seed, on 25 random pairs whose surface mostly stays intact, ended over 0.1 eV lower for 8 of 129 structures and as much higher for 1 (by at most 1.2 eV, or 11% of that one's binding against free atoms). It found 6 forms that the first hadn't, and missed 3. With a denser mesh (and a metal one layer thicker) or a wider sheet, the binding per atom of 12 clusters of four against free atoms moved by at most 0.09 eV (2%). Heaped less flat moved by at most 0.11 eV (10% of its mean size), but for one case whose new search missed the lowest heap, by 2.0 eV."], "members": [{"member": "3 atoms", "r²SCAN+rVV10": 0.01, "PBEsol": -0.03}, {"member": "4 atoms", "note": "Its own record lists doubts.", "r²SCAN+rVV10": 0.41, "PBEsol": 0.41, "rev-vdW-DF2": 0.4, "HSE06+D3(BJ)": 0.72}], "agreement": {"margin": 0.05, "all methods": {"on_each_member's_sign": {"agree": 1, "disagree": 0, "too_close_to_tell": 1}, "on_each_pair's_order": {"agree": 1, "disagree": 0}}, "PBEsol against r²SCAN+rVV10": {"on_each_member's_sign": {"agree": 1, "disagree": 0, "too_close_to_tell": 1}, "on_each_pair's_order": {"agree": 1, "disagree": 0}, "mean_difference": -0.02, "mean_absolute_difference_as_percent_of_the_mean_size": 9.5, "mean_absolute_difference_in_changes_between_members_as_percent_of_their_mean_size": 10.0}}}]}